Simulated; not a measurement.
{"formula": "Fr3Ru2O8", "space_group": "R-3m", "property": "Bader charges", "method": {"name": "r²SCAN, with Bader's analysis of the density", "program": "our DFT code", "known_error": "In our tests on over 100 crystals, our DFT code's and VASP's mean charges of an element differed by 0.01 e in the median, and by about 0.3 e at most, in perchlorates, where our DFT code's match a calculation with all the electrons."}, "notes": ["A Bader charge is not an oxidation state: in a salt it's usually smaller, and in an alloy it also counts how the atoms share the space.", "Our own script averages the atoms' charges, and gives any maximum of the density on a bond between two like atoms of a non-metal or metalloid to those atoms.", "Electrons between the atoms, as in an electride, count as an atom's unless the density has a maximum there.", "The values leave out spin–orbit coupling.", "The remaining notes are on the crystal's structure and ground state.", "Nearly all the compounds of Fr from which the hull is built are copies of like elements' compounds, so a missing competing phase is likelier than usual.", "Without a U, r²SCAN can turn an insulating oxide or halide with moments into a metal.", "The magnetic orders were compared without spin–orbit coupling, which is strong on Ru, and can change which is lowest.", "r²SCAN can give a metal moments that are too large, or that the real one lacks, and can choose the wrong order."], "caution": "The crystal's structure or ground state is in some doubt; see the notes after the results.", "values": {"mean_charges_e": {"Fr": 0.92, "Ru": 2.15, "O": -0.88}, "mean_basin_volumes_Å3": {"Fr": 38.5, "Ru": 12.6, "O": 18.6}}, "structure": {"cell": {"a": 6.49, "c": 23.836}, "sites": [["Fr", "3a", 0, 0, 0], ["Fr", "6c", 0, 0, 0.2038], ["Ru", "6c", 0, 0, 0.408], ["O", "6c", 0, 0, 0.335], ["O", "18h", 0.1465, 0.8535, 0.567]], "relaxed_in": "r²SCAN", "starting_structure": "a guess, made by putting other elements into another crystal's structure, with its cell estimated from like compounds, by learned potentials and a fit to DFT's volumes"}, "ground_state": {"method": "r²SCAN", "program": "our DFT code", "energy_above_hull_meV_per_atom": 0, "magnetic_order": "ferromagnetic", "kind_of_order_is_decided_in_this_method": false}, "notes_on_the_results": {"notes": ["The remaining notes are on the crystal's structure and ground state.", "The magnetic order is undecided, since the lowest states are too close to rank with confidence.", "A distortion to a lower symmetry strains the crystal by up to 0.3% and shifts atoms by up to 0.06 Å, which is averaged out in the structure that is given."]}, "run_times": {"this_property": ["Our DFT code, r²SCAN single point with Bader charges (13 atoms, 320 k-points, spin-polarised): 65 s on 16 vCPUs (Intel Xeon)."]}}